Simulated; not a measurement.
{"formula": "Ra2NpN3", "space_group": "Cmme", "property": "magnetic ordering temperature, exchange couplings and magnons", "method": {"name": "r²SCAN fit to collinear orders' energies, with a classical Monte Carlo", "program": "The DFT code and UppASD 6.0.2", "known_error": "Our tests had too few crystals with such spins to give its error."}, "notes": ["The couplings are from the energies of collinear orders, with the relaxed crystal held. 19 runs were made, in cells of up to 24 atoms. The k-meshes have 32 to 64 points.", "The Curie–Weiss temperature is much rougher than an ordering temperature, and can have the wrong sign where couplings compete.", "With the same couplings, quantum spins S would have mean-field and Curie–Weiss temperatures (S + 1)/S times as large as these classical ones.", "The remaining notes are on the crystal's structure and ground state.", "Nearly all the compounds of Ra from which the hull is built are copies of like elements' compounds, so a missing competing phase is likelier than usual.", "A partly filled 5f shell has several states in r²SCAN, and a calculation can end in one that is up to 0.1 eV per atom above the lowest, with another gap and another ranking of the magnetic orders.", "The ground state's moments on neptunium are the spins alone, without the orbital moments that spin–orbit coupling brings. The real moments on neptunium, and their order, may be quite different, or they may vanish.", "r²SCAN puts the filled 5f levels of neptunium too high and the empty ones too low, so the real gap may be much wider than r²SCAN's.", "The ground state's band edges weren't searched for again with spin–orbit coupling, so its gap with that may be too wide. The ground state's two gaps alone don't show whether spin–orbit coupling has inverted the bands.", "With spin–orbit coupling a gap in r²SCAN is usually too narrow, unless the bands are inverted, so it needn't be nearer the real one than the gap without.", "r²SCAN can choose the wrong magnetic order, or give one to a crystal that really has none."], "caution": "Some of these results are doubtful; see the notes after them.", "structure": {"cell": {"a": 6.232, "b": 14.044, "c": 6.138}, "sites": [["Ra", "8m", 0, 0.0993, 0.2381], ["Np", "4g", 0, 0.25, 0.755], ["N", "4e", 0.25, 0.25, 0], ["N", "8m", 0, 0.111, 0.7335]], "relaxed_in": "r²SCAN", "starting_structure": "a guess, made by putting other elements into another crystal's structure, with its cell estimated from like compounds, by learned potentials and a fit to DFT's volumes"}, "values": {"neel_temperature_K": null}, "ground_state": {"method": "r²SCAN", "program": "dft", "energy_above_hull_meV_per_atom": 0, "magnetic_order": "antiferromagnetic"}, "notes_on_the_results": {"notes": ["Because of the f moments of Np, none of the figures below is given as a value.", "They are fitted to E = −Σ J e·e over pairs of unit vectors, so a positive J favours parallel spins. There are 7 couplings, out to 7.7 Å, which take in those of longer bonds. Of the couplings, 5 are too small to tell from none, and taken as none. The fit misses the energies by 4.6 meV per spin, where those energies span 120 meV per spin. So large a misfit could hide weak couplings that matter, so the results are rough. The spins are Np 2.0 μB, by the orders' net moments. Spin–orbit coupling is left out, and the functional describes the f moments of Np badly, so what follows may be far from the truth.", "The chief couplings in meV, each with the first atom's number of such neighbours: Np–Np +54.4 (2 at 4.42 Å), +13.5 (2 at 6.23 Å).", "All of one atom's couplings add up to: Np +136 meV.", "In the model this order is stable against every small turn, so no spiral, canting or other order lies lower.", "In a classical Monte Carlo (UppASD) it orders at 16 K, against 525 K in mean field. Its couplings of over a twentieth of the strongest join the spins only into chains. The Monte Carlo's figure then rests on what little holds the order together, and on the shape of the sample that was simulated, so it isn't given as a value. Whether and where the real crystal orders would also depend on quantum fluctuations and on the anisotropy, which is left out. The Curie–Weiss temperature is +525 K for these classical spins.", "Magnons, by UppASD's linear spin-wave theory without anisotropy: their band is 218 meV wide, and a softer mode lies below the long waves, so no speed is given for them."]}, "run_times": {"this_property": ["r²SCAN single point, 17 runs (24 atoms, spin-polarised): from 29 s (32 k-points) to 1.8 min (36 k-points) on 16 vCPUs (Intel Xeon), summing to 18 min.", "r²SCAN single point, 2 runs (12 atoms, 64 k-points, spin-polarised): 67 s to 2.5 min each on 4 vCPUs (Intel Xeon).", "UppASD, classical Heisenberg Monte Carlo temperature scan with the model's ground state and spin waves (4 spins and 8 couplings per cell, supercells of some thousands of spins): 22 s on 16 vCPUs (AMD EPYC).", "Together these used 5.1 vCPU-hours."]}}